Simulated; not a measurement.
{"subject": "Diffusion of S in place of Al, with one Al vacancy, along the coincidence interface of Al3Sc(111) with O-terminated α-quartz SiO2(0001)", "series": ["Vacancies, alone or with a guest, diffusing along the coincidence interface of Al3Sc(111) with O-terminated α-quartz SiO2(0001), in which the moving element changes", "Diffusion of S in place of Al, with one Al vacancy, along interfaces of Al3Sc (L12), in which the liner or cap changes"], "method": "Plane-wave PAW r²SCAN, at a cutoff of 540 eV, with no spin–orbit coupling, zero-point energy, tunnelling or entropy. The periodic cell has 148 sites and one defect, 10.0 Å from its images. Its size is fixed, as are the atoms at its second interface, 15.5 Å away through the Al3Sc and 10.6 Å on the other side. The perfect crystal's cell has 108 sites, and meshes that are about as dense. A learned potential proposed the defect's forms and the hops between them, some of several atoms at once, from 4.5 Å into the Al3Sc, where heights are negative, to 1.0 Å beyond the interface. The guest wasn't tried on the sites of the SiO2 or inside that, where it may lie lower. An optimiser of ours then relaxed on r²SCAN's forces the forms that might be lowest, and the forms and saddles of the lowest routes, aiming at 0.03 eV/Å, on 4 k-points and with a Gaussian smearing of 0.25 eV. Those runs had no spin. It passed by those of the host's hops that the potential, corrected by the case's DFT results, put about 0.3 eV or more under their route's top. For some lesser hop it found only a path that stays under the route's top, and no saddle. Hops in which atoms pass from site to site in a ring round the cell, or that take an antisite about half its width from the rest of the defect, were left out. Each relaxed hop was traced from end to end, in steps that move no atom by more than about 1 Å, so a short one may have no points but its ends and its top. No frequencies were calculated. Each energy is a single point on 27 k-points, with a search for lower electronic states, extrapolated from a smearing of 0.15 eV. There the program solves a few k-points and interpolates to the rest, and the search's trials take a coarser mesh. The other methods are such single points on r²SCAN's deciding structures, on 27 k-points, scaled to their own volume of Al3Sc: PBEsol (510 eV, lengths × 0.9961) and RPBE (510 eV, lengths × 1.0128). Lengths, charges and moments are r²SCAN's. A route is a chain of hops that carries S on without end, at least partly along the named direction, and its migration barrier is its highest point over that defect's lowest form. A guest and its vacancy or extra atom travel together, within about half the cell's width, so routes on which they part are left out. Of the host's atoms only Al was sent from site to site, so forms and routes with antisites weren't sought, though any that turned up count. They could raise or lower the barrier. Each migration barrier counts from the lowest state in its own cell, so where the interface binds the mover it can have a higher one than the crystal and still carry more.", "known_errors": "In random cases without a gap, a second search, twice as hard and on another potential, changed the easiest direction's value by 0.03 eV on average (2% of the mean value), and by over 0.1 eV in 4 of 32, and the other direction's by 0.02 eV on average (1% of the mean value), and by over 0.1 eV in 3 of 32. In tests, mostly of metals' grain boundaries, a new search in a cell of about twice the area changed the easiest direction's value by 0.15 eV on average (8% of the mean value), and by over 0.1 eV in 7 of 12, and the other direction's by 0.13 eV on average (6% of the mean value), and by over 0.1 eV in 3 of 11. One ordered boundary or interface at 0 K isn't a real one, which is more disordered and has many routes. ", "lab_check": "This sort missed its lab check, of activation energies along wires' interfaces. Differences between liners or caps were off by 0.39 eV, or 128% of their measured size. Real liners and caps are often amorphous, and ours are crystals.", "clean_interface": {"method": "r²SCAN", "surface_cells_of_wire_and_partner": [3, 4], "angle_between_their_shortest_lattice_vectors_deg": 30.0, "wire_strain_percent": 0, "partner_principal_strains_percent": [1.7, 1.7], "wire_thickness_A": 15.5, "partner_thickness_A": 10.6, "wire_atoms_in_a_full_layer": 12, "wire_atoms_added_at_the_interface": 8, "wires_outer_layers": [{"atoms": 8, "spacing_from_the_partners_first_layer_A": 1.27}], "pairs_across_the_interface": {"Al-O": {"shortest_A": 1.75, "within_2.24_A": {"pairs_per_nm2": 10.4, "mean_A": 1.86}}, "Al-Si": {"shortest_A": 2.98}, "Sc-O": {"shortest_A": 2.05, "within_2.83_A": {"pairs_per_nm2": 6.9, "mean_A": 2.21}}, "Sc-Si": {"shortest_A": 3.06, "within_3.37_A": {"pairs_per_nm2": 2.3, "mean_A": 3.07}}}, "work_of_parting_one_layer_within_the_wire_J_m2": 2.08, "partner": "Every layer of it has distorted, by 0.23 to 0.9 Å.", "found_by": "learned potentials' searches over translations and the number of the wire's formula units, with the lowest forms relaxed in r²SCAN. The orientation and termination were chosen, and the interface was kept sharp."}, "in_the_perfect_crystal": [{"defect": "S in place of Al, with one Al vacancy", "searched": {"PET-MAD": {"starts": 32, "forms": 14, "paths": 42}, "r²SCAN": {"forms": 3, "paths": 3}}, "forms": [{"form": "A", "S": {"neighbours_A": {"Al": [2.57, 2.58, 2.66], "Sc": [2.76, 2.77, 2.85, 2.86]}, "next_atom_beyond_those_A": 3.38, "Voronoi_volume_A3": 18.8, "from_the_nearest_Al_site_A": 0.59, "Bader_charge_e": -1.63}, "emptiest_Al_site_before_it_was_emptied": {"neighbours_A": {"Sc": [2.89, 2.89, 2.89, 2.89], "Al": [2.89, 2.89, 2.89, 2.89, 2.89, 2.89, 2.89, 2.89]}, "next_atom_beyond_those_A": 4.09, "Voronoi_volume_A3": 17.1}, "nearest_atom_to_that_site_now_A": 2.48, "S_to_that_A": 2.48, "over_the_lowest_form_eV": {"r²SCAN": 0.0}}, {"form": "B", "S": {"neighbours_A": {"Al": [2.64, 2.64, 2.64, 2.65], "Sc": [2.78, 2.78, 2.83, 2.83]}, "next_atom_beyond_those_A": 3.35, "Voronoi_volume_A3": 16.9, "from_the_nearest_Al_site_A": 0.52, "Bader_charge_e": -1.7}, "emptiest_Al_site_before_it_was_emptied": {"neighbours_A": {"Sc": [2.89, 2.89, 2.89, 2.89], "Al": [2.89, 2.89, 2.89, 2.89, 2.89, 2.89, 2.89, 2.89]}, "next_atom_beyond_those_A": 4.09, "Voronoi_volume_A3": 17.1}, "nearest_atom_to_that_site_now_A": 2.85, "S_to_that_A": 4.1, "over_the_lowest_form_eV": {"r²SCAN": 0.63}}], "main_hops": [{"hop": 1, "between_forms": ["A", "A"], "atoms_that_move_A": [["S", 2.0]], "S_at_the_top": {"neighbours_A": {"Al": [2.43, 2.43], "Sc": [2.55, 2.56]}, "next_atom_beyond_those_A": 3.06, "Voronoi_volume_A3": 20.6, "Bader_charge_e": -1.56}, "top_over_its_two_ends_eV": {"r²SCAN": [0.39, 0.39]}, "top_over_the_lowest_form_eV": {"r²SCAN": 0.39}}, {"hop": 2, "between_forms": ["A", "B"], "atoms_that_move_A": [["Al", 2.94]], "Al_at_the_top": {"neighbours_A": {"Al": [2.51, 2.51, 2.78, 2.88], "Sc": [2.82, 2.82]}, "next_atom_beyond_those_A": 3.49, "Voronoi_volume_A3": 21.2, "Bader_charge_e": -0.81}, "top_over_its_two_ends_eV": {"r²SCAN": [1.4, 0.77]}, "top_over_the_lowest_form_eV": {"r²SCAN": 1.4}}], "lowest_route_in_any_direction": {"hops_in_a_repeat": 7, "repeat_A": 4.09, "highest_hop": 2, "migration_barrier_eV": {"r²SCAN": 1.4, "PBEsol": 1.35, "RPBE": 1.23}}}], "at_the_interface": [{"defect": "S in place of Al, with one Al vacancy", "searched": {"PET-MAD": {"starts": 242, "forms": 298, "paths": 288}, "r²SCAN": {"forms": 69, "paths": 47, "further_tops_looked_at": 16}}, "forms": [{"form": "A", "S": {"height_A": -0.77, "neighbours_A": {"Al": [2.37], "Sc": [2.5, 2.61, 2.74], "O": [2.96, 3.04]}, "next_atom_beyond_those_A": 3.04, "Voronoi_volume_A3": 18.0, "from_the_nearest_Al_site_A": 0.59}, "emptiest_Al_site_before_it_was_emptied": {"height_A": -0.8, "neighbours_A": {"O": [1.89]}, "next_atom_beyond_those_A": 2.56, "Voronoi_volume_A3": 19.0}, "nearest_atom_to_that_site_now_A": 2.39, "S_to_that_A": 5.34, "host_atoms_well_off_their_sites": 4, "over_the_lowest_form_eV": {"r²SCAN": 0.0}}, {"form": "B", "S": {"height_A": -1.4, "neighbours_A": {"Al": [2.28], "Sc": [2.45, 2.46, 2.58]}, "next_atom_beyond_those_A": 2.93, "Voronoi_volume_A3": 20.6, "from_the_nearest_Al_site_A": 1.86}, "emptiest_Al_site_before_it_was_emptied": {"height_A": -3.05, "neighbours_A": {"Al": [2.8, 2.81, 2.88, 2.88, 2.91, 2.92], "Sc": [2.87, 2.89, 2.91, 2.91]}, "next_atom_beyond_those_A": 3.71, "Voronoi_volume_A3": 18.5}, "nearest_atom_to_that_site_now_A": 2.47, "S_to_that_A": 2.47, "over_the_lowest_form_eV": {"r²SCAN": 1.97}}, {"form": "C", "S": {"height_A": -2.55, "neighbours_A": {"Al": [2.4, 2.59], "Sc": [2.49, 2.67, 2.89]}, "next_atom_beyond_those_A": 3.2, "Voronoi_volume_A3": 19.2, "from_the_nearest_Al_site_A": 0.87}, "emptiest_Al_site_before_it_was_emptied": {"height_A": -0.95, "neighbours_A": {"O": [1.94]}, "next_atom_beyond_those_A": 2.59, "Voronoi_volume_A3": 16.2}, "nearest_atom_to_that_site_now_A": 2.13, "S_to_that_A": 3.51, "over_the_lowest_form_eV": {"r²SCAN": 2.39}}], "main_hops": [{"hop": 1, "between_forms": ["one that isn't listed", "one that isn't listed"], "atoms_that_move_A": [["Al", 3.26], ["S", 0.82]], "S_at_the_top": {"height_A": -1.03, "neighbours_A": {"Al": [2.24, 2.37]}, "next_atom_beyond_those_A": 2.69, "Voronoi_volume_A3": 21.8}, "top_over_the_lowest_form_eV": {"r²SCAN": 2.73}}, {"hop": 2, "between_forms": ["one that isn't listed", "one that isn't listed"], "atoms_that_move_A": [["Al", 2.71]], "Al_at_the_top": {"height_A": -2.87, "neighbours_A": {"Al": [2.59, 2.81, 2.86, 2.93, 3.14, 3.2], "Sc": [2.93, 3.37]}, "next_atom_beyond_those_A": 3.44, "Voronoi_volume_A3": 22.3}, "top_over_the_lowest_form_eV": {"r²SCAN": 2.77}}, {"hop": 3, "between_forms": ["B", "C"], "atoms_that_move_A": [["S", 2.14]], "S_at_the_top": {"height_A": -2.03, "neighbours_A": {"Al": [2.38, 2.9], "Sc": [2.42, 2.66]}, "next_atom_beyond_those_A": 3.26, "Voronoi_volume_A3": 22.7}, "top_over_its_two_ends_eV": {"r²SCAN": [0.81, 0.39]}, "top_over_the_lowest_form_eV": {"r²SCAN": 2.78}}], "lowest_route_along_[10-1]": {"hops_in_a_repeat": 24, "repeat_A": {"[10-1]": 8.67, "[-12-1]": 5.0}, "highest_hop": 3, "migration_barrier_eV": {"r²SCAN": 2.78, "PBEsol": 2.62, "RPBE": 2.66}}, "lowest_route_along_[-12-1]": {"hops_in_a_repeat": 24, "repeat_A": {"[10-1]": 8.67, "[-12-1]": 5.0}, "highest_hop": 3, "migration_barrier_eV": {"r²SCAN": 2.78, "PBEsol": 2.62, "RPBE": 2.66}}}], "result": {"in the perfect crystal": {"migration_barrier_eV": {"r²SCAN": 1.4, "PBEsol": 1.35, "RPBE": 1.23}}, "along [10-1]": {"migration_barrier_eV": {"r²SCAN": 2.78, "PBEsol": 2.62, "RPBE": 2.66}}, "along [-12-1]": {"migration_barrier_eV": {"r²SCAN": 2.78, "PBEsol": 2.62, "RPBE": 2.66}}, "segregation_energy_eV_negative_if_bound": {"r²SCAN": -4.28, "PBEsol": -3.78, "RPBE": -3.92}, "easiest_top_over_the_lowest_state_in_the_perfect_crystal_eV": {"r²SCAN": -1.5, "PBEsol": -1.16, "RPBE": -1.27}, "easiest_direction_less_the_perfect_crystal_eV": {"r²SCAN": 1.38, "PBEsol": 1.27, "RPBE": 1.42}, "agreement": "The methods agree on the sign. In r²SCAN, PBEsol and RPBE the migration barrier is higher along the interface. They span 0.15 eV, or 11% of the largest.", "with_the_segregation_energy_counted": {"about": "That difference plus the segregation energy is the change in the activation energy of the flux that this defect carries, while it's dilute and in equilibrium with the perfect crystal. A strongly bound one soon fills its sites, and then gains less. Another defect may carry more.", "easiest_direction_less_the_perfect_crystal_eV": {"r²SCAN": -2.9, "PBEsol": -2.51, "RPBE": -2.5}, "agreement": "The methods agree on the sign. In r²SCAN, PBEsol and RPBE that flux has a lower activation energy along the interface. They span 0.40 eV, or 14% of the largest."}, "log10_rates": {"about": "The common logarithm of (kT/h) exp(−E/kT), per second, with that migration barrier as E. The prefactor is assumed, and entropies and correlation are left out, so it may be off by a few powers of ten. It's for a defect that is already there.", "at_100_C": {"easiest direction": {"r²SCAN": -24.7, "PBEsol": -22.5, "RPBE": -23.0, "spread": 2.2}, "perfect crystal": {"r²SCAN": -6.0, "PBEsol": -5.3, "RPBE": -3.7, "spread": 2.3}}, "at_400_C": {"easiest direction": {"r²SCAN": -7.7, "PBEsol": -6.5, "RPBE": -6.8, "spread": 1.2}, "perfect crystal": {"r²SCAN": 2.7, "PBEsol": 3.0, "RPBE": 3.9, "spread": 1.2}}}}, "structures": {"of": "S in place of Al, with one Al vacancy, at the interface, relaxed in r²SCAN", "cell_A": [[8.6688, 5.0049, 0.0], [-8.6688, 5.0049, 0.0], [-0.9895, 0.6145, 26.0755]], "interface_at_z_A": 13.04, "symbols": "Sc Sc Sc Si Si Si Si O O O O O O O O Al Al Al Al Al Al Al Al Al Sc Sc Sc Sc Sc Sc Sc Sc Sc Sc Sc Sc Sc Sc Sc O O O O O O O O Si Si Si Si O O O O O O O O Si Si Si Si O O O O O O O O Si Si Si Si O O O O O O O O Si Si Si Si O O O O O O O O Sc Sc Al Al Al Al Al Al Al Al Al Al Al Al Al Al Al Al Al Al Al Al Al Al Al Al Al Al Al Al Al Al Al Al Al Al Al Al Al Al Al Al Al Al Al Al Al Al Al Al Al S", "lowest_form_A": [[6.62, 5.9, 24.07], [3.77, 0.8, 24.43], [0.77, 5.94, 24.16], [2.35, 1.06, 21.57], [6.81, -1.49, 21.54], [7.24, 3.11, 21.75], [2.38, 6.01, 21.69], [2.1, 2.58, 21.96], [6.52, -0.01, 22.06], [7.32, 4.43, 22.68], [1.9, 7.37, 22.42], [2.56, 5.07, 23.05], [7.75, 2.05, 22.97], [7.21, -2.46, 22.8], [2.21, 0.18, 22.99], [-0.45, 3.31, 24.2], [0.95, 0.93, 24.43], [4.86, -1.76, 24.42], [5.02, 3.24, 24.4], [6.53, 0.67, 23.71], [2.22, 3.28, 23.62], [2.31, 8.43, 23.85], [3.84, 5.72, 24.38], [-0.73, 8.46, 24.28], [1.82, 8.49, 0.44], [7.59, -1.41, 0.4], [4.67, 3.51, 0.65], [4.69, 6.86, 2.91], [1.82, 1.88, 2.89], [7.6, 1.89, 2.89], [7.59, 5.22, 5.26], [4.71, 0.19, 5.25], [1.82, 5.21, 5.26], [1.81, 8.52, 7.61], [7.59, -1.45, 7.62], [4.69, 3.53, 7.64], [4.68, 6.92, 10.1], [1.86, 1.81, 9.95], [7.59, 1.87, 9.9], [3.81, 3.1, 13.63], [-0.51, 5.3, 13.76], [-0.42, -0.55, 13.44], [4.2, -2.18, 13.22], [0.92, 3.1, 13.42], [5.58, 1.09, 13.37], [6.46, 6.54, 13.64], [1.61, 7.87, 13.97], [0.4, 4.24, 14.5], [4.74, 2.07, 14.4], [5.11, 7.01, 14.35], [0.61, 8.93, 14.62], [3.85, 0.99, 15.22], [8.2, -1.63, 15.56], [8.36, 3.24, 15.75], [4.12, 5.89, 15.02], [1.69, 4.91, 15.18], [5.79, 2.83, 15.33], [5.52, -1.97, 15.54], [1.3, 0.24, 15.31], [2.62, 0.63, 16.19], [6.83, -1.64, 16.42], [6.89, 3.32, 16.39], [2.92, 5.47, 16.04], [2.34, 1.88, 17.18], [6.54, -0.17, 17.01], [6.5, 4.82, 16.84], [2.42, 6.77, 16.87], [3.37, 4.32, 17.1], [6.92, 2.37, 17.69], [7.06, -2.73, 17.59], [3.06, -0.67, 17.04], [2.84, 3.13, 18.08], [6.94, 0.84, 18.2], [6.93, 5.76, 18.1], [2.76, 8.0, 17.86], [4.04, 2.7, 19.09], [-0.27, 5.44, 18.74], [-0.35, 10.16, 18.64], [4.08, 7.61, 18.7], [1.58, 3.62, 18.96], [5.82, 0.75, 19.35], [5.82, 5.73, 19.28], [1.53, 8.29, 18.87], [0.46, 4.44, 19.77], [4.88, 1.8, 20.15], [4.79, 6.81, 19.89], [0.54, 9.27, 19.66], [3.86, 0.9, 21.02], [-0.63, 3.48, 20.46], [-0.38, 8.28, 20.54], [3.69, 6.02, 20.78], [1.14, 5.38, 20.9], [5.8, 2.74, 21.11], [5.51, -2.14, 20.84], [1.34, 0.35, 20.54], [4.45, -0.26, 12.33], [8.25, -3.51, 12.87], [3.26, 1.01, 0.59], [4.71, -1.46, 0.64], [0.34, 1.07, 0.52], [0.36, 6.04, 0.5], [1.84, 3.59, 0.5], [6.13, 1.07, 0.62], [6.18, 6.03, 0.58], [7.56, 3.57, 0.48], [3.32, 6.03, 0.43], [6.16, -0.65, 2.9], [7.6, -3.12, 2.87], [3.24, -0.64, 2.9], [3.23, 4.38, 2.9], [4.7, 1.86, 2.94], [0.36, 4.38, 2.87], [0.37, 9.39, 2.87], [1.81, 6.87, 2.88], [6.15, 4.38, 2.93], [0.37, 2.71, 5.26], [1.81, 0.2, 5.24], [6.15, -2.3, 5.26], [6.14, 2.7, 5.27], [7.6, 0.2, 5.25], [3.25, 2.7, 5.27], [3.27, 7.69, 5.27], [4.7, 5.21, 5.28], [0.37, 7.72, 5.24], [3.26, 1.03, 7.58], [4.72, -1.5, 7.61], [0.34, 1.05, 7.61], [0.36, 6.03, 7.59], [1.81, 3.56, 7.67], [6.12, 1.02, 7.62], [6.14, 6.04, 7.69], [7.57, 3.57, 7.61], [3.26, 6.03, 7.69], [6.26, -0.66, 10.17], [3.31, -0.67, 9.8], [3.25, 4.33, 10.2], [4.74, 1.81, 9.94], [0.4, 4.36, 10.04], [0.33, 9.38, 9.86], [1.77, 6.79, 10.13], [7.61, 6.86, 10.03], [2.53, 7.47, 12.56], [6.07, 4.4, 10.1], [7.19, 0.94, 12.5], [2.5, 2.97, 12.5], [-0.92, -1.52, 12.01], [2.12, 0.65, 12.27]], "top_of_the_easiest_route_A": [[6.62, 5.9, 24.07], [3.77, 0.8, 24.43], [0.77, 5.94, 24.16], [2.35, 1.06, 21.57], [6.81, -1.49, 21.54], [7.24, 3.11, 21.75], [2.38, 6.01, 21.69], [2.1, 2.58, 21.96], [6.52, -0.01, 22.06], [7.32, 4.43, 22.68], [1.9, 7.37, 22.42], [2.56, 5.07, 23.05], [7.75, 2.05, 22.97], [7.21, -2.46, 22.8], [2.21, 0.18, 22.99], [-0.45, 3.31, 24.2], [0.95, 0.93, 24.43], [4.86, -1.76, 24.42], [5.02, 3.24, 24.4], [6.53, 0.67, 23.71], [2.22, 3.28, 23.62], [2.31, 8.43, 23.85], [3.84, 5.72, 24.38], [-0.73, 8.46, 24.28], [1.83, 8.48, 0.44], [7.6, -1.41, 0.39], [4.69, 3.5, 0.65], [4.72, 6.84, 2.91], [1.83, 1.87, 2.89], [7.62, 1.88, 2.87], [7.63, 5.2, 5.22], [4.72, 0.17, 5.27], [1.84, 5.19, 5.27], [1.87, 8.5, 7.6], [7.63, -1.48, 7.62], [4.7, 3.53, 7.66], [4.8, 6.88, 9.98], [1.85, 1.79, 10.06], [7.61, 1.88, 9.86], [3.35, 3.11, 14.02], [-0.14, 5.6, 13.66], [-0.41, 0.24, 13.58], [3.84, -1.77, 13.4], [0.76, 3.13, 13.5], [5.45, 1.54, 13.41], [5.56, 6.26, 13.52], [1.08, 8.1, 13.48], [0.24, 4.32, 14.48], [4.47, 2.13, 14.58], [4.45, 7.08, 14.39], [0.34, 9.18, 14.48], [3.8, 0.76, 15.16], [7.57, -1.57, 15.01], [7.96, 3.29, 15.34], [3.37, 6.0, 14.94], [1.17, 4.69, 15.74], [5.36, 2.81, 15.72], [5.19, -2.24, 15.66], [1.32, -0.03, 15.5], [2.64, 0.49, 16.26], [6.56, -1.72, 16.33], [6.74, 3.28, 16.38], [2.51, 5.47, 16.22], [2.43, 1.84, 17.13], [6.45, -0.26, 16.98], [6.44, 4.77, 16.93], [2.12, 6.81, 17.04], [3.26, 4.4, 17.19], [7.13, 2.26, 17.56], [7.15, -2.79, 17.39], [3.15, -0.7, 17.2], [2.85, 3.1, 18.09], [6.97, 0.76, 18.14], [7.0, 5.75, 18.08], [2.74, 7.96, 17.98], [4.11, 2.72, 19.04], [-0.26, 5.29, 18.66], [-0.25, 10.14, 18.56], [4.1, 7.42, 18.64], [1.57, 3.46, 19.01], [5.86, 0.78, 19.3], [5.99, 5.8, 19.35], [1.65, 8.33, 19.1], [0.48, 4.37, 19.77], [4.9, 1.79, 20.12], [4.84, 6.78, 19.93], [0.54, 9.31, 19.7], [3.83, 0.88, 20.93], [-0.63, 3.45, 20.48], [-0.43, 8.3, 20.51], [3.74, 5.99, 20.82], [1.18, 5.38, 20.83], [5.8, 2.72, 21.12], [5.49, -2.09, 20.82], [1.23, 0.43, 20.6], [4.59, 0.04, 12.29], [7.63, -3.04, 13.28], [3.26, 1.01, 0.58], [4.72, -1.46, 0.64], [0.36, 1.06, 0.51], [0.38, 6.04, 0.5], [1.85, 3.59, 0.5], [6.14, 1.06, 0.62], [6.19, 6.02, 0.57], [7.57, 3.56, 0.48], [3.33, 6.03, 0.43], [6.18, -0.66, 2.9], [7.62, -3.13, 2.86], [3.26, -0.66, 2.9], [3.25, 4.37, 2.9], [4.72, 1.84, 2.94], [0.38, 4.37, 2.86], [0.4, 9.38, 2.87], [1.83, 6.86, 2.87], [6.16, 4.37, 2.93], [0.4, 2.69, 5.26], [1.84, 0.2, 5.26], [6.19, -2.31, 5.25], [6.17, 2.69, 5.25], [7.62, 0.19, 5.24], [3.27, 2.69, 5.27], [3.29, 7.68, 5.25], [4.73, 5.2, 5.29], [0.4, 7.7, 5.22], [3.27, 1.01, 7.63], [4.76, -1.53, 7.62], [0.37, 0.98, 7.65], [0.4, 6.02, 7.58], [1.81, 3.49, 7.69], [6.16, 1.03, 7.57], [6.18, 6.01, 7.59], [7.64, 3.52, 7.55], [3.27, 6.0, 7.67], [6.14, -0.51, 9.93], [3.29, -0.67, 9.92], [3.25, 4.39, 10.24], [4.71, 1.9, 10.03], [0.46, 4.48, 10.03], [0.41, 9.3, 9.95], [1.83, 6.84, 10.1], [6.33, 4.44, 9.9], [0.07, 6.81, 12.42], [5.13, 4.95, 12.24], [2.4, 8.29, 12.22], [6.24, 2.66, 12.16], [2.34, 2.83, 12.6], [7.13, -2.39, 11.0]]}, "run_times": ["search for forms and paths on the learned potential PET-MAD, 4 runs (147 atoms): 41 to 9,711 s each on 16 vCPUs (AMD EPYC, AMD EPYC 9755).", "r²SCAN relaxations of forms, paths and saddles in the DFT code, 101 runs (107 to 147 atoms): 145 to 4,527 s each on 8 vCPUs (AMD EPYC, AMD EPYC 9755, Intel Xeon).", "search for forms and paths on the learned potential PET-MAD, 30 runs (107 to 147 atoms): 2 to 1,603 s each on 8 vCPUs (AMD EPYC, AMD EPYC 9755, Intel Xeon).", "r²SCAN relaxations of forms, paths and saddles in the DFT code, 41 runs (147 atoms): 12 to 73 s each on one H100.", "force constants on the learned potential PET-MAD, from which DFT's optimiser starts, 34 runs (147 atoms): 47 to 99 s each on 8 vCPUs (AMD EPYC 9755).", "r²SCAN single point, with a search for lower electronic states, in the DFT code, 6 runs (147 atoms): 33 to 41 s each on one H100.", "PBEsol stresses of the perfect crystal, for its lattice, in the DFT code (4 atoms): 5 s on 16 vCPUs (AMD EPYC).", "PBEsol single point, with a search for lower electronic states, in the DFT code, 3 runs (147 atoms): 20 to 26 s each on one H100.", "RPBE stresses of the perfect crystal, for its lattice, in the DFT code (4 atoms): 5 s on 16 vCPUs (AMD EPYC).", "RPBE single point, with a search for lower electronic states, in the DFT code, 3 runs (147 atoms): 20 to 37 s each on one H100.", "r²SCAN single point, with a search for lower electronic states, in the DFT code (148 atoms): 692 s on 16 vCPUs (AMD EPYC).", "PBEsol single point, with a search for lower electronic states, in the DFT code (148 atoms): 256 s on 16 vCPUs (AMD EPYC).", "RPBE single point, with a search for lower electronic states, in the DFT code (148 atoms): 283 s on 16 vCPUs (AMD EPYC).", "r²SCAN single point, with a search for lower electronic states, in the DFT code, 5 runs (107 to 108 atoms): 284 to 1,502 s each on 8 vCPUs (AMD EPYC, Intel Xeon).", "PBEsol single point, with a search for lower electronic states, in the DFT code, 3 runs (107 to 108 atoms): 80 to 174 s each on 8 vCPUs (AMD EPYC, Intel Xeon).", "RPBE single point, with a search for lower electronic states, in the DFT code, 3 runs (107 to 108 atoms): 138 to 359 s each on 8 vCPUs (AMD EPYC, Intel Xeon)."]}